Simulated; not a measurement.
{"film": "amorphous InGaZnO₄", "defect": "an oxygen vacancy", "series": "Oxygen vacancies in amorphous InGaZnO₄, from site to site", "method": "Plane-wave PAW DFT in our DFT code, at the one k-point (¼, ¼, ¼) and at the film's own fixed lattice. r²SCAN found the structures, with the middle of a smooth cutoff at 330 eV in the searches and then at 540 eV. HSE06, DD-PBE0 and HISS are single points at those structures, at 510 eV. DD-PBE0 has 1/ε∞ = 0.276 of exact exchange, by the film's calculated ε∞, and HISS is a double range-separated hybrid. An even number of electrons was relaxed without spin, and then tested for a lower magnetic state in r²SCAN, but in the hybrids only at saddles with a narrow gap. \"HSE06, relaxed\" is no single point, but has each structure converged again in HSE06. At each charge DFT relaxed starting structures about the site, and for a full shell that stayed there a learned potential proposed more. The lowest form at the site was taken, which needn't be the lowest in the cell. Where hops were searched, it then settled, step by step, into any lower minimum that it reaches with its electrons kept, either over less than 0.2 eV or, if that minimum is no hop away, by a way no higher than its lowest hop. Values are for the settled form unless they say otherwise. A vacancy lies at that O site of the perfect film which is left over when all O are matched to those by the least movement, so it can move while trapped electrons stay on some of the same metals. An ionised one often settles at another site, and its main level then includes that move. Annealing, which wasn't done, would let an ionised one find lower sites and the glass close up further about it, and so raise its levels. A hop moves an O or H by over 1.5 Å to another site, or changes what an H is bonded to. It keeps any trapped electrons at every minimum and saddle on its way, and in r²SCAN has a barrier back of at least 0.15 eV. Its barrier is r²SCAN's highest saddle over the start, with no zero-point energy or correction for images. Where it has several, those within 0.1 eV of that one were tested too, and some lower ones, as where its prefactor is large. Its rate adds the waiting time over any of them that lengthens the wait by a quarter or more in some method. An untested one may still be the slowest. A rate is along that one way, and counts no time in any minimum but the start. A hop's end may fall further. A single hop may be undone, so these aren't the activation energies of diffusion. Climbing-image nudged elastic bands (NEBs) ran towards the likeliest neighbouring minima. A saddle was sought at each hump, and any that converged was relaxed down both sides, until saddles, or NEBs with no hump, joined the two ends, or a few rounds had run. The lowest hops found are given, with each sort of end in turn. Rates are from harmonic transition-state theory with quantum modes and no thermal expansion, times Skodje and Truhlar's tunnelling factor for a parabolic barrier. A prefactor is one saddle's rate divided by exp(−barrier/kT), so it includes the zero-point energy, which the barrier leaves out. Every method's rate has r²SCAN's prefactor, in which any other mode within 15 cm⁻¹ of zero counts as 15. The modes are the whole cell's, at the lower cutoff. Structures and charges are r²SCAN's. In, Ga and Zn count as bonded to O within 2.65, 2.35 and 2.5 Å, and to H within 2.45, 2.2 and 2.25. A bond to O is broken or made if it passes that by 0.15 Å on both sides. Coordinates are in Å from the O, the vacant site, the H or the middle of two H.", "film's_making": "The film is modelled by 8 cubic, periodic and stoichiometric cells of 168 atoms, with no surface and no hydrogen of their own. A learned potential cooled each from a melt, at 10 K/ps from 1,900 to 700 K, at no pressure. r²SCAN relaxed the cells to zero pressure, though a cube keeps a shear stress of about 1 GPa, and aged them: it put a vacancy (neutral, and +2) or a proton at each O, or a hydride beside each metal atom, relaxed, undid that and relaxed again, and kept any form that was over 0.04 eV lower with no O–O or metal–metal bond. A wider search can still find lower ones. A sputtered or ALD film isn't made so, and its structure may differ.", "known_errors": "At 34 sites r²SCAN's search was repeated with twice the effort and another seed. Of their 50 lowest barriers, 37 stayed within 0.05 eV. The rest moved by a median of 24%, and three several-fold, mostly as the defect began in another form. At the full cutoff and with opposite finite differences, 12 hops' r²SCAN prefactors moved by 0.08 of a decade (root mean square; 20%), but the harmonic approximation itself wasn't tested. Converged again in cells eight times as large, in r²SCAN at the lower cutoff, 61 barriers moved by 0.10 eV (root mean square; 12% of their mean), and most where the defect rearranges the film widely. Nine more had saddles whose filled level lay over r²SCAN's conduction edge or within 0.3 eV of it, and at least four of those ionised. Even with their electrons kept at the defect, the nine fell by 25% on average (17% in HSE06 at those structures), and two by over 75%. At the same structures, 31 r²SCAN barriers differed in VASP by 0.05 eV (root mean square; 6%). Against the RPA at the same structures, 36 barriers of defects with H were on average 12% lower in r²SCAN, and 7 to 8% in HSE06 and DD-PBE0, while HISS's scattered by 12%. For 24 of bare vacancies, the root mean square difference was 5% in HSE06 and DD-PBE0, 10% in r²SCAN and 14% in HISS. ", "lab_check": "We found no measured barrier or rate that is known to be this defect's, so these values are unchecked. Models of films' anneals and transistors' drift that were built on like calculations have missed their tests against measurements.", "cell": {"atoms": "In24 Ga24 Zn24 O96", "side_Å": 12.75, "film's_density_g/cm³": 5.84}, "site": "cell 6, site 166 (InGaZn2), an O that was chosen at random, apart from its cell's others", "charges": [{"charge": "+2", "start": {"vacant_O_site_in_the_perfect_film,_which_isn't_the_chosen_one": {"its_metals_(and_how_many_O_each_has)": "Zn at 1.94 Å (5 O), Ga at 1.95 Å (5 O), Ga at 2.02 Å (5 O), Zn at 2.08 Å (5 O)", "Bader_charge_e": -1.32, "electron's_potential_energy_over_the_mean_at_O_eV": 0.23}}, "search": "25 relaxations at neighbouring places, 66 NEBs and 83 saddles, after pooling with another search in this cell", "hops": [{"hop": "the vacancy moves", "saddles_on_the_way": 3, "film's_change": {"furthest_move": "O by 2.47 Å", "move_over_0.5_Å": "6 O, 1 Zn and 1 In", "bonds_broken": "4 In–O, 1 Ga–O and 4 Zn–O", "bonds_made": "3 In–O, 2 Ga–O and 5 Zn–O"}, "saddle": {"its_unstable_mode_moves_most": "O", "moving_O's_metals": "Ga at 1.82 Å (4 O), Zn at 1.97 Å (5 O), Ga at 2.32 Å (5 O)", "atoms_within_3.5_Å_of_the_moving_O_xyz": "O 0.00 0.00 0.00; Ga -0.73 0.69 1.51; Zn -0.40 -1.84 -0.60; Ga 2.26 -0.15 -0.52; O 1.84 1.64 -0.66; In 0.22 1.74 -1.99; O 1.57 -1.61 -1.46; O -1.16 -0.74 2.56; O -1.54 -1.24 -2.23; Zn 0.48 -1.94 2.33; O 0.38 2.01 2.30; O -0.58 -2.97 1.14; O -2.24 1.79 1.54; O 3.13 0.14 1.21; Zn 0.25 -1.36 -3.12; O -2.02 1.84 -2.18", "imaginary_wavenumber_cm⁻¹": 104}, "end": {"metals_about_the_emptied_site": "InGaZn"}, "end_over_the_start_eV": {"r²SCAN": 0.28, "HSE06": 0.32, "DD-PBE0": 0.34, "HISS": 0.44, "HSE06, relaxed": 0.33}, "barrier_eV": {"r²SCAN": 0.85, "HSE06": 0.98, "DD-PBE0": 1.02, "HISS": 1.22, "HSE06, relaxed": 0.99}, "barrier's_range_across_methods": {"eV": 0.37, "percent_of_their_mean": 36}, "zero-point_change_eV": -0.07, "rates": {"100 °C": {"prefactor_THz": 14.0, "log10_of_the_rate_per_second": {"r²SCAN": 1.6, "HSE06": -0.2, "DD-PBE0": -0.7, "HISS": -3.3, "HSE06, relaxed": -0.3}, "range_in_decades": 4.9}, "250 °C": {"prefactor_THz": 10.0, "log10_of_the_rate_per_second": {"r²SCAN": 4.8, "HSE06": 3.5, "DD-PBE0": 3.2, "HISS": 1.3, "HSE06, relaxed": 3.4}, "range_in_decades": 3.5}, "400 °C": {"prefactor_THz": 9.2, "log10_of_the_rate_per_second": {"r²SCAN": 6.6, "HSE06": 5.6, "DD-PBE0": 5.3, "HISS": 3.8, "HSE06, relaxed": 5.5}, "range_in_decades": 2.7}}}, {"hop": "the vacancy moves", "saddles_on_the_way": 4, "at_the_highest": "a rearrangement on the way", "film's_change": {"furthest_move": "O by 2.20 Å", "move_over_0.5_Å": "6 O, 2 Zn, 1 In and 1 Ga", "bonds_broken": "2 In–O, 2 Ga–O and 5 Zn–O", "bonds_made": "2 In–O, 1 Ga–O and 4 Zn–O"}, "saddle": {"its_unstable_mode_moves_most": "O", "moving_O's_metals": "Ga at 1.77 Å (4 O), Zn at 1.99 Å (5 O), In at 2.14 Å (6 O)", "atoms_within_3.5_Å_of_the_moving_O_xyz": "O 0.00 0.00 0.00; Ga 0.15 1.70 -0.49; Zn 1.64 -1.12 0.09; In -1.43 -1.59 0.05; O 0.41 -2.58 -0.19; O 2.20 -0.59 -1.82; O 1.33 -1.29 2.27; Zn 0.60 -1.01 -2.70; O -1.35 2.64 0.24; O -1.40 -1.57 2.18; O 0.06 1.99 -2.28; O 1.37 2.77 0.46; O -3.17 -0.36 -0.01; O -1.78 -1.92 -2.12; In -0.87 0.12 3.37", "imaginary_wavenumber_cm⁻¹": 53}, "end": {"metals_about_the_emptied_site": "InGaZn2"}, "end_over_the_start_eV": {"r²SCAN": 0.49, "HSE06": 0.5, "DD-PBE0": 0.49, "HISS": 0.45, "HSE06, relaxed": 0.5}, "barrier_eV": {"r²SCAN": 0.86, "HSE06": 0.83, "DD-PBE0": 0.82, "HISS": 0.75, "HSE06, relaxed": 0.84}, "barrier's_range_across_methods": {"eV": 0.1, "percent_of_their_mean": 13}, "zero-point_change_eV": 0.01, "rates": {"100 °C": {"prefactor_THz": 4.2, "log10_of_the_rate_per_second": {"r²SCAN": 1.0, "HSE06": 1.4, "DD-PBE0": 1.5, "HISS": 2.4, "HSE06, relaxed": 1.3}, "range_in_decades": 1.4}, "250 °C": {"prefactor_THz": 4.9, "log10_of_the_rate_per_second": {"r²SCAN": 4.4, "HSE06": 4.7, "DD-PBE0": 4.8, "HISS": 5.4, "HSE06, relaxed": 4.6}, "range_in_decades": 1.0}, "400 °C": {"prefactor_THz": 5.3, "log10_of_the_rate_per_second": {"r²SCAN": 6.3, "HSE06": 6.5, "DD-PBE0": 6.6, "HISS": 7.1, "HSE06, relaxed": 6.4}, "range_in_decades": 0.8}}}, {"hop": "the vacancy moves", "saddles_on_the_way": 5, "at_the_highest": "a rearrangement on the way", "film's_change": {"furthest_move": "Zn by 2.09 Å", "move_over_0.5_Å": "1 Zn, 8 O and 1 In", "bonds_broken": "4 In–O, 1 Ga–O and 5 Zn–O", "bonds_made": "2 In–O, 2 Ga–O and 5 Zn–O"}, "saddle": {"its_unstable_mode_moves_most": "O", "moving_O's_metals": "Ga at 1.86 Å (4 O), Ga at 1.87 Å (4 O), In at 2.24 Å (6 O)", "atoms_within_3.5_Å_of_the_moving_O_xyz": "O 0.00 0.00 0.00; Ga -0.19 -0.05 -1.85; Ga 0.80 -0.88 1.44; In -0.13 2.15 0.58; O -0.73 1.73 -1.85; O 1.77 1.61 1.22; O -0.08 -2.52 1.10; O -0.12 -0.01 2.77; Zn -1.93 -1.73 0.99; Zn 2.71 0.63 -0.27; O 1.40 -0.46 -2.71; O -1.18 -1.42 -2.61; O -2.19 2.25 1.04; O 2.45 -1.37 2.05", "imaginary_wavenumber_cm⁻¹": 84}, "end": {"metals_about_the_emptied_site": "In2Zn2"}, "end_over_the_start_eV": {"r²SCAN": 0.72, "HSE06": 0.79, "DD-PBE0": 0.81, "HISS": 0.87, "HSE06, relaxed": 0.81}, "barrier_eV": {"r²SCAN": 1.01, "HSE06": 1.1, "DD-PBE0": 1.12, "HISS": 1.22, "HSE06, relaxed": 1.11}, "barrier's_range_across_methods": {"eV": 0.22, "percent_of_their_mean": 19}, "zero-point_change_eV": -0.04, "other_saddles_that_slow_it": [{"over_r²SCAN's_highest_eV": {"r²SCAN": -0.08, "HSE06": -0.04, "DD-PBE0": -0.02, "HISS": 0.06}, "imaginary_wavenumber_cm⁻¹": 121, "zero-point_change_eV": -0.07, "prefactor_THz": {"100 °C": 38.0, "250 °C": 28.0, "400 °C": 25.0}}], "rates": {"100 °C": {"prefactor_THz": 4.7, "log10_of_the_rate_per_second": {"r²SCAN": -0.9, "HSE06": -2.2, "DD-PBE0": -2.5, "HISS": -4.1, "HSE06, relaxed": -2.4}, "range_in_decades": 3.2}, "250 °C": {"prefactor_THz": 4.1, "log10_of_the_rate_per_second": {"r²SCAN": 2.9, "HSE06": 2.0, "DD-PBE0": 1.8, "HISS": 0.6, "HSE06, relaxed": 1.8}, "range_in_decades": 2.3}, "400 °C": {"prefactor_THz": 3.8, "log10_of_the_rate_per_second": {"r²SCAN": 5.0, "HSE06": 4.3, "DD-PBE0": 4.1, "HISS": 3.3, "HSE06, relaxed": 4.2}, "range_in_decades": 1.8}}, "notes": ["Its rates count the other saddle given too, while the barrier and the prefactor beside them are those of r²SCAN's highest alone. A height over it is from single points at both saddles, as the search left them, with spin tested only at a narrow gap. Relaxed HSE06 takes HSE06's."]}]}, {"charge": "0", "start": {"vacant_O_site_in_the_perfect_film": {"its_metals_(and_how_many_O_each_has)": "Ga at 1.89 Å (5 O), Zn at 2.07 Å (4 O), In at 2.13 Å (6 O), Zn at 2.15 Å (5 O)", "Bader_charge_e": -1.31, "electron's_potential_energy_over_the_mean_at_O_eV": 0.09}, "trapped_electrons": {"in_a_bond_whose_level_is_mixed_with_r²SCAN's_highest_valence_state,_or_lies_under_it": "In with 3 O (and gains 0.55 e), Ga with 3 O (and gains 0.71 e)", "closest_of_those_metals": "In–Ga at 2.68 Å, against 3.05 in the perfect film"}}, "search": "13 relaxations at neighbouring places, 12 NEBs and 12 saddles", "ionising": "It can give electrons to the conduction band. In r²SCAN the lowest such way found has its top 0.47 eV over the start. That is only an upper bound, and has no rate, since the band lies well over its true edge at this k-point.", "hops": "None with a converged saddle and its electrons trapped all the way was found within about 3.5 eV, which doesn't show that there is none."}], "note_on_the_runs": "A run of rough relaxations has up to four, with the time of all and the steps of the longest.", "run_times": ["rough r²SCAN relaxations of a search, in our DFT code, 14 runs (167 atoms): 44 to 538 s each on 8 vCPUs (AMD EPYC).", "rough r²SCAN bands, with their saddles and descents, in our DFT code, 78 runs (167 atoms): 114 to 3,136 s each on 8 vCPUs (AMD EPYC, AMD EPYC 9755, Intel Xeon).", "a rough r²SCAN saddle and its descents, in our DFT code (167 atoms): 265 s on 4 vCPUs (AMD EPYC).", "r²SCAN saddle search and single point, in our DFT code, 4 runs (167 atoms): 261 to 597 s each on 8 vCPUs (AMD EPYC, AMD EPYC 9755, Intel Xeon).", "single points in HSE06, DD-PBE0, HISS, with the search for lower states, in our DFT code, 2 runs (167 atoms): 36 to 46 s each on one H200.", "HSE06 saddle search and single point, in our DFT code (167 atoms): 33 s on one H200.", "r²SCAN relaxation and single point, in our DFT code, 3 runs (167 atoms): 208 to 299 s each on 8 vCPUs (AMD EPYC, AMD EPYC 9755).", "HSE06 relaxation and single point, in our DFT code (167 atoms): 21 s on one H200.", "the whole cell's rough r²SCAN force constants, by finite differences, in our DFT code, 4 runs (167 atoms): 170 to 202 s each on one H100.", "the whole cell's rough r²SCAN force constants, by finite differences, in our DFT code (167 atoms): 185 s on one H200.", "single points in HSE06, DD-PBE0, HISS, with the search for lower states, in our DFT code, 4 runs (167 atoms): 37 to 47 s each on one H100.", "HSE06 saddle search and single point, in our DFT code, 2 runs (167 atoms): 34 to 35 s each on one H100.", "HSE06 relaxation and single point, in our DFT code, 2 runs (167 atoms): 23 s each on one H100.", "single points in r²SCAN, HSE06, DD-PBE0, HISS, with the search for lower states, in our DFT code, 2 runs (167 atoms): 39 s each on one H100."]}